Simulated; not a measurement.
{"series": "Solutes and the host's own atoms diffusing along the Σ11 (113)[1-10] symmetric tilt boundary of W (bcc)", "what_changes": "the moving element", "about": "These values are gathered from the members' own records, and the series may have further members that aren't given here. A pair of members is compared in the methods that have both. The methods disagree on it if two put it in opposite orders, each by more than any stated margin, and it's otherwise too close to tell if one is within that margin. Signs are counted likewise. A percentage is null where the mean size is within the margin. Agreement between methods doesn't show that they're right.", "quantities": [{"quantity": "activation energy in the easiest direction, in eV", "methods_and_checks": ["r²SCAN forms and saddles in the DFT code, from a learned potential's search, with the other methods as single points on those structures, scaled to their own lattices. They're at 0 K, with one defect in a small periodic cell. Each activation energy counts from the lowest state in its own cell, so a boundary that binds the mover can have a higher one than the crystal and still carry more. H, B, C, N and O were made to travel only as interstitials. This sort missed its lab check, of activation energies in metals. Differences between guests in one metal were off by 0.41 eV, or 148% of their measured size. Differences between metals' self-diffusion were off by 0.50 eV, or 54% of their measured size. Most guests' measurements are of the triple product, which includes segregation, and were compared with the route's top over the guest in the perfect crystal. The median of three of our higher-energy boundaries stood for a polycrystal. Each was taken in its easiest direction, though a real polycrystal needs the harder ones too."], "members": [{"member": "H", "r²SCAN": 0.29, "PBEsol": 0.29, "RPBE": 0.29}, {"member": "B", "r²SCAN": 2.32, "PBEsol": 2.33, "RPBE": 2.2}, {"member": "C", "r²SCAN": 1.96, "PBEsol": 2.07, "RPBE": 1.86}, {"member": "N", "r²SCAN": 1.18, "PBEsol": 1.17, "RPBE": 1.01}, {"member": "O", "r²SCAN": 0.61, "PBEsol": 0.57, "RPBE": 0.55}, {"member": "F", "r²SCAN": 0.67, "PBEsol": 0.67, "RPBE": 0.68}, {"member": "Si", "r²SCAN": 1.94, "PBEsol": 1.89, "RPBE": 1.74}, {"member": "Cl", "r²SCAN": 1.27, "PBEsol": 1.25, "RPBE": 1.18}, {"member": "Ti", "r²SCAN": 3.35, "PBEsol": 3.18, "RPBE": 3.22}, {"member": "W's own atoms", "r²SCAN": 2.64, "PBEsol": 2.57, "RPBE": 2.43}], "agreement": {"margin": 0.05, "all methods": {"on_each_member's_sign": {"agree": 10, "disagree": 0}, "on_each_pair's_order": {"agree": 44, "disagree": 0, "too_close_to_tell": 1}}, "PBEsol against r²SCAN": {"on_each_member's_sign": {"agree": 10, "disagree": 0}, "on_each_pair's_order": {"agree": 44, "disagree": 0, "too_close_to_tell": 1}, "mean_difference": -0.024, "mean_absolute_difference_as_percent_of_the_mean_size": 3.0, "mean_absolute_difference_in_changes_between_members_as_percent_of_their_mean_size": 6.5}, "RPBE against r²SCAN": {"on_each_member's_sign": {"agree": 10, "disagree": 0}, "on_each_pair's_order": {"agree": 44, "disagree": 0, "too_close_to_tell": 1}, "mean_difference": -0.107, "mean_absolute_difference_as_percent_of_the_mean_size": 6.7, "mean_absolute_difference_in_changes_between_members_as_percent_of_their_mean_size": 7.7}}}, {"quantity": "segregation energy of the lowest state, in eV (negative where it's bound)", "methods_and_checks": ["r²SCAN forms and saddles in the DFT code, from a learned potential's search, with the other methods as single points on those structures, scaled to their own lattices. They're at 0 K, with one defect in a small periodic cell. Each activation energy counts from the lowest state in its own cell, so a boundary that binds the mover can have a higher one than the crystal and still carry more. H, B, C, N and O were made to travel only as interstitials. This sort missed its lab check, of activation energies in metals. Differences between guests in one metal were off by 0.41 eV, or 148% of their measured size. Differences between metals' self-diffusion were off by 0.50 eV, or 54% of their measured size. Most guests' measurements are of the triple product, which includes segregation, and were compared with the route's top over the guest in the perfect crystal. The median of three of our higher-energy boundaries stood for a polycrystal. Each was taken in its easiest direction, though a real polycrystal needs the harder ones too."], "members": [{"member": "H", "r²SCAN": -1.11, "PBEsol": -1.15, "RPBE": -1.06}, {"member": "B", "r²SCAN": -4.47, "PBEsol": -4.42, "RPBE": -4.12}, {"member": "C", "r²SCAN": -3.57, "PBEsol": -3.54, "RPBE": -3.24}, {"member": "N", "r²SCAN": -2.96, "PBEsol": -2.91, "RPBE": -2.66}, {"member": "O", "r²SCAN": -3.18, "PBEsol": -2.99, "RPBE": -2.92}, {"member": "F", "r²SCAN": -3.56, "PBEsol": -3.31, "RPBE": -3.2}, {"member": "Si", "r²SCAN": -1.9, "PBEsol": -1.7, "RPBE": -1.7}, {"member": "Cl", "r²SCAN": -3.27, "PBEsol": -2.86, "RPBE": -2.79}, {"member": "Ti", "r²SCAN": -0.57, "PBEsol": -0.41, "RPBE": -0.51}], "agreement": {"margin": 0.05, "all methods": {"on_each_member's_sign": {"agree": 9, "disagree": 0}, "on_each_pair's_order": {"agree": 33, "disagree": 1, "too_close_to_tell": 2}}, "PBEsol against r²SCAN": {"on_each_member's_sign": {"agree": 9, "disagree": 0}, "on_each_pair's_order": {"agree": 33, "disagree": 1, "too_close_to_tell": 2}, "mean_difference": 0.144, "mean_absolute_difference_as_percent_of_the_mean_size": 5.6, "mean_absolute_difference_in_changes_between_members_as_percent_of_their_mean_size": 10.9}, "RPBE against r²SCAN": {"on_each_member's_sign": {"agree": 9, "disagree": 0}, "on_each_pair's_order": {"agree": 34, "disagree": 1, "too_close_to_tell": 1}, "mean_difference": 0.266, "mean_absolute_difference_as_percent_of_the_mean_size": 9.7, "mean_absolute_difference_in_changes_between_members_as_percent_of_their_mean_size": 11.2}}}, {"quantity": "activation energy in the easiest direction less the perfect crystal's, in eV", "methods_and_checks": ["r²SCAN forms and saddles in the DFT code, from a learned potential's search, with the other methods as single points on those structures, scaled to their own lattices. They're at 0 K, with one defect in a small periodic cell. Each activation energy counts from the lowest state in its own cell, so a boundary that binds the mover can have a higher one than the crystal and still carry more. H, B, C, N and O were made to travel only as interstitials. This sort missed its lab check, of activation energies in metals. Differences between guests in one metal were off by 0.41 eV, or 148% of their measured size. Differences between metals' self-diffusion were off by 0.50 eV, or 54% of their measured size. Most guests' measurements are of the triple product, which includes segregation, and were compared with the route's top over the guest in the perfect crystal. The median of three of our higher-energy boundaries stood for a polycrystal. Each was taken in its easiest direction, though a real polycrystal needs the harder ones too."], "members": [{"member": "H", "r²SCAN": 0.08, "PBEsol": 0.08, "RPBE": 0.09}, {"member": "B", "r²SCAN": 0.63, "PBEsol": 0.73, "RPBE": 0.63}, {"member": "C", "r²SCAN": 0.36, "PBEsol": 0.51, "RPBE": 0.39}, {"member": "N", "r²SCAN": 0.36, "PBEsol": 0.41, "RPBE": 0.33}, {"member": "O", "r²SCAN": 0.44, "PBEsol": 0.37, "RPBE": 0.34}, {"member": "F", "r²SCAN": -0.28, "PBEsol": -0.37, "RPBE": -0.46}, {"member": "Si", "r²SCAN": -3.31, "PBEsol": -3.09, "RPBE": -2.94}, {"member": "Cl", "r²SCAN": -2.71, "PBEsol": -2.78, "RPBE": -2.69}, {"member": "Ti", "r²SCAN": -2.22, "PBEsol": -2.11, "RPBE": -1.76}, {"member": "W's own atoms", "r²SCAN": -2.85, "PBEsol": -2.58, "RPBE": -2.44}], "agreement": {"margin": 0.05, "all methods": {"on_each_member's_sign": {"agree": 10, "disagree": 0}, "on_each_pair's_order": {"agree": 41, "disagree": 2, "too_close_to_tell": 2}}, "PBEsol against r²SCAN": {"on_each_member's_sign": {"agree": 10, "disagree": 0}, "on_each_pair's_order": {"agree": 41, "disagree": 2, "too_close_to_tell": 2}, "mean_difference": 0.067, "mean_absolute_difference_as_percent_of_the_mean_size": 8.5, "mean_absolute_difference_in_changes_between_members_as_percent_of_their_mean_size": 8.2}, "RPBE against r²SCAN": {"on_each_member's_sign": {"agree": 10, "disagree": 0}, "on_each_pair's_order": {"agree": 41, "disagree": 1, "too_close_to_tell": 3}, "mean_difference": 0.099, "mean_absolute_difference_as_percent_of_the_mean_size": 12.2, "mean_absolute_difference_in_changes_between_members_as_percent_of_their_mean_size": 13.9}}}, {"quantity": "activation energy of that mover's dilute flux in the easiest direction less the perfect crystal's, in eV (with the segregation energy counted)", "methods_and_checks": ["r²SCAN forms and saddles in the DFT code, from a learned potential's search, with the other methods as single points on those structures, scaled to their own lattices. They're at 0 K, with one defect in a small periodic cell. Each activation energy counts from the lowest state in its own cell, so a boundary that binds the mover can have a higher one than the crystal and still carry more. H, B, C, N and O were made to travel only as interstitials. This sort missed its lab check, of activation energies in metals. Differences between guests in one metal were off by 0.41 eV, or 148% of their measured size. Differences between metals' self-diffusion were off by 0.50 eV, or 54% of their measured size. Most guests' measurements are of the triple product, which includes segregation, and were compared with the route's top over the guest in the perfect crystal. The median of three of our higher-energy boundaries stood for a polycrystal. Each was taken in its easiest direction, though a real polycrystal needs the harder ones too."], "members": [{"member": "H", "r²SCAN": -1.03, "PBEsol": -1.07, "RPBE": -0.98}, {"member": "B", "r²SCAN": -3.85, "PBEsol": -3.7, "RPBE": -3.49}, {"member": "C", "r²SCAN": -3.21, "PBEsol": -3.03, "RPBE": -2.85}, {"member": "N", "r²SCAN": -2.6, "PBEsol": -2.5, "RPBE": -2.33}, {"member": "O", "r²SCAN": -2.74, "PBEsol": -2.62, "RPBE": -2.58}, {"member": "F", "r²SCAN": -3.84, "PBEsol": -3.68, "RPBE": -3.66}, {"member": "Si", "r²SCAN": -5.22, "PBEsol": -4.79, "RPBE": -4.64}, {"member": "Cl", "r²SCAN": -5.98, "PBEsol": -5.64, "RPBE": -5.48}, {"member": "Ti", "r²SCAN": -2.79, "PBEsol": -2.52, "RPBE": -2.27}], "agreement": {"margin": 0.05, "all methods": {"on_each_member's_sign": {"agree": 9, "disagree": 0}, "on_each_pair's_order": {"agree": 33, "disagree": 1, "too_close_to_tell": 2}}, "PBEsol against r²SCAN": {"on_each_member's_sign": {"agree": 9, "disagree": 0}, "on_each_pair's_order": {"agree": 33, "disagree": 0, "too_close_to_tell": 3}, "mean_difference": 0.19, "mean_absolute_difference_as_percent_of_the_mean_size": 5.7, "mean_absolute_difference_in_changes_between_members_as_percent_of_their_mean_size": 9.5}, "RPBE against r²SCAN": {"on_each_member's_sign": {"agree": 9, "disagree": 0}, "on_each_pair's_order": {"agree": 33, "disagree": 1, "too_close_to_tell": 2}, "mean_difference": 0.331, "mean_absolute_difference_as_percent_of_the_mean_size": 9.5, "mean_absolute_difference_in_changes_between_members_as_percent_of_their_mean_size": 12.7}}}]}